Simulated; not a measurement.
{"material": "P6₃/mmc SrCuAs(0001) on R3m InGaZnO₄(11-20)", "family": "junctions of semiconductors and insulators", "design": {"substrate": "InGaZnO4", "film": "SrCuAs", "fit": 1}, "method": "One abrupt interface between two stoichiometric slabs in vacuum, at 0 K, with the film strained to the substrate. Indices are on the axes of each space group's standard setting. Each crystal was relaxed beforehand in r²SCAN+rVV10 in VASP. The learned potential PET-MAD ranked its faces and endings, and with D3 chose the arrangement, and but for magnetic metals and some other magnets set the film's thinning and inner displacements and each slab's far face, which DFT holds as they are. r²SCAN+rVV10 in our DFT code (PAW, 480 eV, dipole correction) relaxed up to 6 Å on each side of the interface, and the same atoms of each slab alone, for up to three pairs of endings. The values are those of the pair with the highest work of separation less the cost of its two cuts, which is the potential's less what the bare slabs gain in DFT. Band edges are those of the unstrained bulk crystals in HSE06, plus any spin–orbit shift from r²SCAN in VASP, lined up by the atoms' potentials in each slab's middle, and followed to the interface along any field there.", "check_against_measurements": {"summary": "The valence offsets were compared with published measurements on 103 pairs, whatever face was measured, and the conduction offsets on 40, many of them derived from measured gaps. They were 0.91 and 0.93 eV off (root mean square). Half of the valence offsets were within 0.38 eV, but 19 missed by over 1 eV, and the worst by 3.9 eV. Sorted afterwards, those with a face that is said to be made neutral by a partly filled plane, or with a warning of a field, did no better than predicting no change, and those with a gap of over 6 eV were about 1.2 eV off. The work and the dipole are unchecked. About a fifth of the library was added after this comparison: most of its magnets, ordered alloys and semimetals, every crystal of over 24 atoms, and those with Pr, Nd or a noble gas.", "properties": {"valence offset": {"bar": "missed, with a mean error in a change of 0.92 eV, against a bar of 0.35 and 1.76 for predicting no change", "least_change_taken_as_resolved": "0.95 eV"}, "conduction offset": {"bar": "missed, with a mean error in a change of 0.70 eV, against a bar of 0.35 and 1.42 for predicting no change", "least_change_taken_as_resolved": "0.95 eV"}}}, "known_limit": "Our DFT code often warns that a k-mesh, which is shifted off Γ, lacks the crystal's symmetry. For 107 bulk crystals with that warning, the HSE06 gaps were within 0.1 eV of VASP's. Its effect on the slabs is untested.", "warnings": ["InGaZnO₄ is a small ordered cell, which stands for a crystal whose mixed atoms are usually disordered. Its gap and band edges may differ from a random one's by a few tenths of an eV.", "Nothing tests how far the two crystals would react in time, or whether this interface could be grown. Other faces, endings or oxygen contents can give very different values."], "caution": "Some of these results are doubtful; see the notes after them.", "substrate": {"formula": "InGaZnO4", "space_group": "R3m", "lattice_lengths_A": [3.31, 3.31, 25.721], "face": "(11-20)", "cells_in_the_ending": 1, "outer_planes_before_relaxing": "InGaZnO₄, InGaZnO₄ at 1.7 Å", "on_the_relaxed_bare_face": "each element's outermost atom lies at a depth of 0.0 Å for O, 0.3 Å for In, 0.3 Å for Ga and 0.4 Å for Zn", "hse06_gap_eV": 2.99, "r2scan_rvv10_gap_without_spin_orbit_coupling_eV": 1.71, "spin_orbit_coupling_included": true, "bare_ionisation_energy_eV": 7.15, "bare_electron_affinity_eV": 4.16}, "film": {"formula": "SrCuAs", "space_group": "P6_3/mmc", "lattice_lengths_A": [4.242, 4.242, 8.512], "face": "(0001)", "cells_in_the_ending": 2, "outer_planes_before_relaxing": "Sr, Cu₂As₂ at 2.1 Å", "on_the_relaxed_bare_face": "each element's outermost atom lies at a depth of 0.0 Å for Sr, 1.6 Å for Cu and 1.6 Å for As", "note": "The lattice lengths are the unstrained crystal's, and the bare levels the strained film's.", "hse06_gap_eV": 0.52, "r2scan_rvv10_gap_without_spin_orbit_coupling_eV": 0.11, "spin_orbit_coupling_included": true, "bare_ionisation_energy_eV": 1.44, "bare_electron_affinity_eV": 0.91}, "fit": "6 cells of SrCuAs(0001) on 2 of InGaZnO₄(11-20), with [11-20] along [1-10-1], in 98.3 Å² and 262 atoms; the film is strained by +4.2% and +0.9% in the plane and −1.5% along its normal", "values": {"valence_offset_eV": 3.23, "conduction_offset_eV": 0.77, "work_of_separation_J_per_m2": 1.22, "shortest_distance_across_A": 2.32, "interface_dipole_eV": -2.48, "alignment": "a broken gap (type III), with the lower conduction edge in InGaZnO₄ and the higher valence edge in SrCuAs"}, "standard_errors": {"valence_offset_eV": 0.2, "conduction_offset_eV": 0.2, "interface_dipole_eV": 0.2}, "definitions": {"valence_offset_eV": "The film's valence edge less the substrate's.", "conduction_offset_eV": "The film's conduction edge less the substrate's.", "work_of_separation_J_per_m2": "The energy to part the interface into two relaxed slabs, with the film still strained.", "shortest_distance_across_A": "The shortest distance between an atom of the substrate and one of the film.", "interface_dipole_eV": "How far joining raises the film's levels against the substrate's, from where a common vacuum level puts them.", "standard_errors": "Rough allowances for tied endings, a field in a slab, charge in r²SCAN's bands or a semimetal's gap on the k-mesh. They aren't statistical, and leave out the method's own error."}, "search": ["the learned potential PET-MAD, with D3's dispersion, relaxed 32 placings, and has a work of separation of 1.26 J/m² for this one", "InGaZnO₄ ends, before relaxing and in one cell of its face, in InGaZnO₄, InGaZnO₄ at 1.7 Å", "SrCuAs(0001) is made neutral by a partly filled outer plane, and ends, before relaxing and in 2 cells of its face, in Sr, Cu₂As₂ at 2.1 Å"], "other_endings": [], "bonding": "shortest distance across 2.32 Å (Sr–O, the film's atom first); contacts within 1.17 times their covalent radii and 0.7 Å of both atoms' shortest: Sr–O 6.1 per nm² at 2.32–2.74 Å, Cu–In 1.0 per nm² at 2.61 Å, As–In 1.0 per nm² at 3.01 Å", "structure": {"cell_A": [[1.911, 8.574, 0.0], [-11.466, 0.0, 0.0], [0.0, 0.0, 56.0]], "symbols": "Zn In Ga O O O O Zn In Ga O O O O Zn In Ga O O O O Zn In Ga O O O O Zn In Ga O O O O Zn In Ga O O O O Zn In Ga O O O O Zn In Ga O O O O Zn In Ga O O O O Zn In Ga O O O O Zn In Ga O O O O Zn In Ga O O O O Zn In Ga O O O O Zn In Ga O O O O Zn In Ga O O O O Zn In Ga O O O O Zn In Ga O O O O Zn In Ga O O O O Zn In Ga O O O O Zn In Ga O O O O Zn In Ga O O O O Zn In Ga O O O O Sr Cu As Cu As Sr Sr Cu As Cu As Sr Sr Cu As Cu As Sr Sr Cu As Cu As Sr Sr Cu As Cu As Sr Sr Cu As Cu As Sr Sr Cu As Cu As Sr Sr Cu As Cu As Sr Sr Cu As Cu As Sr Sr Cu As Cu As Sr Sr Cu As Cu As Sr Sr Cu As Cu As Sr Sr Cu As Cu As Sr Sr Cu As Cu As Sr Sr Cu As Cu As Sr Sr Cu As Cu As Sr Sr Cu As Cu As Sr Sr Cu As Cu As Sr", "substrate_atoms": 154, "positions_from_the_learned_potential_A": [[-11.1, 0.28, 6.93], [-3.8, 3.44, 6.82], [-2.1, 6.02, 6.83], [-3.95, 5.73, 6.7], [-1.9, 7.83, 6.59], [-1.84, 4.18, 6.56], [0.31, 2.14, 6.67], [-0.9, 8.57, 8.21], [-0.93, 3.05, 8.23], [0.92, 6.09, 8.31], [-0.96, 6.1, 8.38], [1.03, 8.07, 8.2], [-4.85, 4.14, 8.55], [-2.82, 2.0, 8.23], [-9.53, 8.55, 9.98], [-3.82, 2.96, 9.99], [-1.92, 6.05, 9.99], [-3.82, 6.18, 9.97], [-1.86, 8.07, 9.93], [-1.95, 4.1, 9.96], [-0.02, 1.94, 9.96], [-2.87, 0.01, 11.62], [-0.96, 3.03, 11.62], [0.96, 6.06, 11.62], [-0.96, 6.07, 11.62], [0.96, 8.02, 11.62], [-4.78, 4.11, 11.62], [-2.87, 1.97, 11.62], [-0.0, 0.01, 13.27], [-3.82, 3.03, 13.27], [-1.91, 6.06, 13.27], [-3.82, 6.07, 13.27], [-1.91, 8.02, 13.27], [-1.91, 4.11, 13.27], [0.0, 1.97, 13.27], [-2.87, 0.01, 14.93], [-0.96, 3.03, 14.93], [0.96, 6.06, 14.93], [-0.96, 6.07, 14.93], [0.96, 8.02, 14.93], [-4.78, 4.11, 14.93], [-2.87, 1.97, 14.93], [-0.0, 0.01, 16.58], [-3.82, 3.03, 16.58], [-1.91, 6.06, 16.58], [-3.82, 6.07, 16.58], [-1.91, 8.02, 16.58], [-1.91, 4.11, 16.58], [0.0, 1.97, 16.58], [-2.87, 0.01, 18.24], [-0.96, 3.03, 18.24], [0.96, 6.06, 18.24], [-0.96, 6.07, 18.24], [0.96, 8.02, 18.24], [-4.78, 4.11, 18.24], [-2.87, 1.97, 18.24], [0.01, 0.04, 19.83], [-3.78, 3.04, 19.95], [-1.91, 6.06, 19.83], [-3.79, 6.02, 19.85], [-1.9, 8.1, 19.96], [-1.9, 4.09, 19.94], [0.0, 1.99, 19.91], [-2.72, 0.02, 21.63], [-0.94, 3.05, 21.63], [1.0, 6.08, 21.48], [-0.88, 6.2, 21.36], [1.11, 8.06, 21.58], [-4.7, 4.13, 21.7], [-2.85, 2.0, 21.77], [-11.07, 0.22, 22.93], [-3.63, 3.33, 23.45], [-1.93, 6.14, 22.95], [-3.71, 6.61, 22.93], [-1.07, 7.64, 23.59], [-1.73, 4.37, 23.23], [0.15, 2.03, 23.16], [-5.37, 0.28, 6.93], [-9.53, 3.44, 6.82], [-7.84, 6.02, 6.83], [-9.68, 5.73, 6.7], [-7.63, 7.83, 6.59], [-7.58, 4.18, 6.56], [-5.42, 2.14, 6.67], [-6.64, 8.57, 8.21], [-6.66, 3.05, 8.23], [-4.81, 6.09, 8.31], [-6.7, 6.1, 8.38], [-4.71, 8.07, 8.2], [0.88, 4.14, 8.55], [-8.55, 2.0, 8.23], [-3.8, 8.55, 9.98], [-9.55, 2.96, 9.99], [-7.65, 6.05, 9.99], [-9.55, 6.18, 9.97], [-7.6, 8.07, 9.93], [-7.68, 4.1, 9.96], [-5.75, 1.94, 9.96], [-8.6, 0.01, 11.62], [-6.69, 3.03, 11.62], [-4.78, 6.06, 11.62], [-6.69, 6.07, 11.62], [-4.78, 8.02, 11.62], [-10.51, 4.11, 11.62], [-8.6, 1.97, 11.62], [-5.73, 0.01, 13.27], [-9.55, 3.03, 13.27], [-7.64, 6.06, 13.27], [-9.55, 6.07, 13.27], [-7.64, 8.02, 13.27], [-7.64, 4.11, 13.27], [-5.73, 1.97, 13.27], [-8.6, 0.01, 14.93], [-6.69, 3.03, 14.93], [-4.78, 6.06, 14.93], [-6.69, 6.07, 14.93], [-4.78, 8.02, 14.93], [-10.51, 4.11, 14.93], [-8.6, 1.97, 14.93], [-5.73, 0.01, 16.58], [-9.55, 3.03, 16.58], [-7.64, 6.06, 16.58], [-9.55, 6.07, 16.58], [-7.64, 8.02, 16.58], [-7.64, 4.11, 16.58], [-5.73, 1.97, 16.58], [-8.6, 0.01, 18.24], [-6.69, 3.03, 18.24], [-4.78, 6.06, 18.24], [-6.69, 6.07, 18.24], [-4.78, 8.02, 18.24], [-10.51, 4.11, 18.24], [-8.6, 1.97, 18.24], [-5.67, 0.08, 19.77], [-9.55, 3.03, 19.9], [-7.64, 6.04, 19.85], [-9.53, 6.07, 19.85], [-7.67, 8.04, 19.89], [-7.64, 4.07, 19.91], [-5.69, 2.03, 19.97], [-8.7, 0.11, 21.51], [-6.63, 3.07, 21.63], [-4.79, 6.06, 21.46], [-6.67, 5.95, 21.45], [-5.0, 8.02, 21.17], [-10.53, 4.13, 21.48], [-8.58, 2.07, 21.73], [-4.12, 8.52, 22.75], [-9.64, 3.31, 23.28], [-7.7, 6.04, 23.03], [-9.55, 5.87, 23.1], [-7.52, 7.86, 23.22], [-7.52, 4.19, 23.3], [-5.73, 1.65, 23.31], [-0.11, 1.59, 49.44], [-1.47, 6.47, 47.84], [-0.78, 4.04, 47.83], [-8.95, 7.73, 47.68], [-8.13, 5.44, 47.71], [-0.06, 1.64, 45.64], [0.88, 5.9, 45.7], [-0.8, 4.01, 43.59], [-1.55, 6.39, 43.59], [-8.13, 5.44, 43.59], [-8.87, 7.82, 43.59], [-0.06, 1.63, 41.5], [0.89, 5.91, 41.5], [-1.55, 6.39, 39.4], [-0.8, 4.01, 39.4], [-8.87, 7.82, 39.4], [-8.13, 5.44, 39.4], [-0.06, 1.63, 37.31], [0.89, 5.91, 37.31], [-0.8, 4.01, 35.21], [-1.55, 6.39, 35.21], [-8.13, 5.44, 35.21], [-8.87, 7.82, 35.21], [-0.06, 1.63, 33.12], [0.89, 5.91, 33.12], [-1.55, 6.39, 31.02], [-0.8, 4.01, 31.02], [-8.87, 7.82, 31.02], [-8.13, 5.44, 31.02], [0.05, 1.67, 28.83], [0.91, 5.91, 28.88], [-0.79, 4.02, 26.74], [-1.6, 6.42, 27.08], [-8.11, 5.48, 26.69], [-8.9, 7.81, 26.89], [0.59, 6.31, 24.95], [-3.29, 4.44, 49.44], [-6.57, 0.76, 47.84], [-3.96, 6.9, 47.83], [-2.58, 2.02, 47.68], [0.15, 8.3, 47.71], [-3.24, 4.49, 45.64], [-4.22, 0.18, 45.7], [-3.99, 6.87, 43.59], [-6.64, 0.67, 43.59], [0.15, 8.3, 43.59], [-2.5, 2.1, 43.59], [-3.25, 4.49, 41.5], [-4.2, 0.2, 41.5], [-6.64, 0.67, 39.4], [-3.99, 6.87, 39.4], [-2.5, 2.1, 39.4], [0.15, 8.3, 39.4], [-3.25, 4.49, 37.31], [-4.2, 0.2, 37.31], [-3.99, 6.87, 35.21], [-6.64, 0.67, 35.21], [0.15, 8.3, 35.21], [-2.5, 2.1, 35.21], [-3.25, 4.49, 33.12], [-4.2, 0.2, 33.12], [-6.64, 0.67, 31.02], [-3.99, 6.87, 31.02], [-2.5, 2.1, 31.02], [0.15, 8.3, 31.02], [-3.24, 4.5, 28.97], [-4.25, 0.24, 28.94], [-4.01, 6.81, 26.86], [-6.77, 0.48, 27.0], [0.21, 8.42, 27.05], [-2.37, 2.19, 27.05], [-4.15, 0.43, 25.1], [-6.48, 7.3, 49.44], [-9.75, 3.61, 47.84], [-9.06, 1.18, 47.83], [-5.76, 4.88, 47.68], [-4.95, 2.58, 47.71], [-6.43, 7.35, 45.64], [-7.4, 3.04, 45.7], [-9.09, 1.15, 43.59], [-9.83, 3.53, 43.59], [-4.94, 2.58, 43.59], [-5.69, 4.96, 43.59], [-6.43, 7.34, 41.5], [-7.39, 3.06, 41.5], [-9.83, 3.53, 39.4], [-9.09, 1.15, 39.4], [-5.69, 4.96, 39.4], [-4.94, 2.58, 39.4], [-6.43, 7.34, 37.31], [-7.39, 3.06, 37.31], [-9.09, 1.15, 35.21], [-9.83, 3.53, 35.21], [-4.94, 2.58, 35.21], [-5.69, 4.96, 35.21], [-6.43, 7.34, 33.12], [-7.39, 3.06, 33.12], [-9.83, 3.53, 31.02], [-9.09, 1.15, 31.02], [-5.69, 4.96, 31.02], [-4.94, 2.58, 31.02], [-6.49, 7.32, 28.89], [-7.34, 3.03, 28.84], [-9.13, 1.04, 26.66], [-9.77, 3.53, 26.3], [-3.97, 3.61, 25.99], [-5.65, 5.07, 26.92], [-6.8, 2.88, 25.12]], "relaxed_positions_A": [[-11.1, 0.28, 6.93], [-3.8, 3.44, 6.82], [-2.1, 6.02, 6.83], [-3.95, 5.73, 6.7], [-1.9, 7.83, 6.59], [-1.84, 4.18, 6.56], [0.31, 2.14, 6.67], [-0.9, 8.57, 8.21], [-0.93, 3.05, 8.23], [0.92, 6.09, 8.31], [-0.96, 6.1, 8.38], [1.03, 8.07, 8.2], [-4.85, 4.14, 8.55], [-2.82, 2.0, 8.23], [-9.53, 8.55, 9.98], [-3.82, 2.96, 9.99], [-1.92, 6.05, 9.99], [-3.82, 6.18, 9.97], [-1.86, 8.07, 9.93], [-1.95, 4.1, 9.96], [-0.02, 1.94, 9.96], [-2.87, 0.01, 11.62], [-0.96, 3.03, 11.62], [0.96, 6.06, 11.62], [-0.96, 6.07, 11.62], [0.96, 8.02, 11.62], [-4.78, 4.11, 11.62], [-2.87, 1.97, 11.62], [0.0, 0.01, 13.27], [-3.82, 3.03, 13.27], [-1.91, 6.06, 13.27], [-3.82, 6.07, 13.27], [-1.91, 8.02, 13.27], [-1.91, 4.11, 13.27], [0.0, 1.97, 13.27], [-2.87, 0.01, 14.93], [-0.96, 3.03, 14.93], [0.96, 6.06, 14.93], [-0.96, 6.07, 14.93], [0.96, 8.02, 14.93], [-4.78, 4.11, 14.93], [-2.87, 1.97, 14.93], [0.0, 0.01, 16.58], [-3.82, 3.03, 16.58], [-1.91, 6.06, 16.58], [-3.82, 6.07, 16.58], [-1.91, 8.02, 16.58], [-1.91, 4.11, 16.58], [0.0, 1.97, 16.58], [-2.87, 0.01, 18.24], [-0.96, 3.03, 18.24], [0.96, 6.06, 18.24], [-0.96, 6.07, 18.24], [0.96, 8.02, 18.24], [-4.78, 4.11, 18.24], [-2.87, 1.97, 18.24], [0.0, 0.05, 19.84], [-3.78, 3.03, 19.96], [-1.91, 6.06, 19.84], [-3.79, 6.03, 19.84], [-1.89, 8.1, 19.95], [-1.9, 4.09, 19.93], [0.0, 2.0, 19.9], [-2.72, 0.03, 21.65], [-0.94, 3.05, 21.64], [0.99, 6.08, 21.48], [-0.88, 6.2, 21.36], [1.1, 8.06, 21.57], [-4.71, 4.13, 21.67], [-2.85, 2.01, 21.74], [-11.08, 0.19, 22.95], [-3.64, 3.36, 23.45], [-1.92, 6.14, 22.95], [-3.72, 6.59, 22.92], [-1.1, 7.66, 23.58], [-1.71, 4.37, 23.23], [0.15, 2.02, 23.16], [-5.37, 0.28, 6.93], [-9.53, 3.44, 6.82], [-7.84, 6.02, 6.83], [-9.68, 5.73, 6.7], [-7.63, 7.83, 6.59], [-7.58, 4.18, 6.56], [-5.42, 2.14, 6.67], [-6.64, 8.57, 8.21], [-6.66, 3.05, 8.23], [-4.81, 6.09, 8.31], [-6.7, 6.1, 8.38], [-4.71, 8.07, 8.2], [0.88, 4.14, 8.55], [-8.55, 2.0, 8.23], [-3.8, 8.55, 9.98], [-9.55, 2.96, 9.99], [-7.65, 6.05, 9.99], [-9.55, 6.18, 9.97], [-7.6, 8.07, 9.93], [-7.68, 4.1, 9.96], [-5.75, 1.94, 9.96], [-8.6, 0.01, 11.62], [-6.69, 3.03, 11.62], [-4.78, 6.06, 11.62], [-6.69, 6.07, 11.62], [-4.78, 8.02, 11.62], [-10.51, 4.11, 11.62], [-8.6, 1.97, 11.62], [-5.73, 0.01, 13.27], [-9.55, 3.03, 13.27], [-7.64, 6.06, 13.27], [-9.55, 6.07, 13.27], [-7.64, 8.02, 13.27], [-7.64, 4.11, 13.27], [-5.73, 1.97, 13.27], [-8.6, 0.01, 14.93], [-6.69, 3.03, 14.93], [-4.78, 6.06, 14.93], [-6.69, 6.07, 14.93], [-4.78, 8.02, 14.93], [-10.51, 4.11, 14.93], [-8.6, 1.97, 14.93], [-5.73, 0.01, 16.58], [-9.55, 3.03, 16.58], [-7.64, 6.06, 16.58], [-9.55, 6.07, 16.58], [-7.64, 8.02, 16.58], [-7.64, 4.11, 16.58], [-5.73, 1.97, 16.58], [-8.6, 0.01, 18.24], [-6.69, 3.03, 18.24], [-4.78, 6.06, 18.24], [-6.69, 6.07, 18.24], [-4.78, 8.02, 18.24], [-10.51, 4.11, 18.24], [-8.6, 1.97, 18.24], [-5.68, 0.08, 19.79], [-9.55, 3.03, 19.92], [-7.65, 6.03, 19.85], [-9.53, 6.06, 19.85], [-7.68, 8.03, 19.87], [-7.64, 4.06, 19.91], [-5.7, 2.03, 19.95], [-8.7, 0.11, 21.51], [-6.64, 3.03, 21.64], [-4.8, 6.06, 21.44], [-6.68, 5.96, 21.44], [-5.0, 8.02, 21.18], [-10.52, 4.13, 21.5], [-8.59, 2.06, 21.72], [-4.16, 8.47, 22.81], [-9.64, 3.29, 23.3], [-7.71, 6.03, 23.02], [-9.56, 5.92, 23.1], [-7.5, 7.86, 23.21], [-7.54, 4.19, 23.3], [-5.8, 1.63, 23.27], [-0.1, 1.59, 49.51], [-1.47, 6.47, 47.91], [-0.77, 4.04, 47.9], [-8.94, 7.73, 47.75], [-8.13, 5.44, 47.79], [-0.05, 1.64, 45.72], [0.88, 5.9, 45.78], [-0.8, 4.01, 43.67], [-1.54, 6.39, 43.67], [-8.12, 5.44, 43.67], [-8.87, 7.82, 43.67], [-0.06, 1.63, 41.57], [0.9, 5.91, 41.57], [-1.54, 6.39, 39.48], [-0.8, 4.01, 39.48], [-8.87, 7.82, 39.48], [-8.12, 5.44, 39.48], [-0.06, 1.63, 37.38], [0.9, 5.91, 37.38], [-0.8, 4.01, 35.29], [-1.54, 6.39, 35.29], [-8.12, 5.44, 35.29], [-8.87, 7.82, 35.29], [-0.06, 1.63, 33.19], [0.9, 5.91, 33.19], [-1.54, 6.39, 31.09], [-0.8, 4.01, 31.09], [-8.87, 7.82, 31.09], [-8.12, 5.44, 31.09], [0.05, 1.66, 28.93], [0.9, 5.91, 28.96], [-0.87, 4.04, 26.72], [-1.59, 6.42, 27.08], [-8.11, 5.47, 26.69], [-8.9, 7.82, 26.88], [0.58, 6.32, 24.96], [-3.29, 4.44, 49.51], [-6.56, 0.76, 47.91], [-3.96, 6.9, 47.9], [-2.57, 2.02, 47.75], [0.16, 8.3, 47.79], [-3.24, 4.49, 45.72], [-4.21, 0.18, 45.78], [-3.98, 6.87, 43.67], [-6.64, 0.67, 43.67], [0.16, 8.3, 43.67], [-2.5, 2.1, 43.67], [-3.24, 4.48, 41.57], [-4.2, 0.2, 41.57], [-6.64, 0.67, 39.48], [-3.98, 6.87, 39.48], [-2.5, 2.1, 39.48], [0.16, 8.3, 39.48], [-3.24, 4.48, 37.38], [-4.2, 0.2, 37.38], [-3.98, 6.87, 35.29], [-6.64, 0.67, 35.29], [0.16, 8.3, 35.29], [-2.5, 2.1, 35.29], [-3.24, 4.48, 33.19], [-4.2, 0.2, 33.19], [-6.64, 0.67, 31.09], [-3.98, 6.87, 31.09], [-2.5, 2.1, 31.09], [0.16, 8.3, 31.09], [-3.25, 4.5, 29.03], [-4.26, 0.24, 29.01], [-4.01, 6.77, 26.82], [-6.77, 0.46, 26.99], [0.18, 8.41, 27.07], [-2.34, 2.17, 27.11], [-4.13, 0.49, 25.11], [-6.47, 7.3, 49.51], [-9.75, 3.61, 47.91], [-9.05, 1.18, 47.9], [-5.76, 4.88, 47.75], [-4.94, 2.58, 47.79], [-6.42, 7.35, 45.72], [-7.4, 3.04, 45.78], [-9.08, 1.15, 43.67], [-9.82, 3.53, 43.67], [-4.94, 2.58, 43.67], [-5.68, 4.96, 43.67], [-6.43, 7.34, 41.57], [-7.38, 3.06, 41.57], [-9.82, 3.53, 39.48], [-9.08, 1.15, 39.48], [-5.68, 4.96, 39.48], [-4.94, 2.58, 39.48], [-6.43, 7.34, 37.38], [-7.38, 3.06, 37.38], [-9.08, 1.15, 35.29], [-9.82, 3.53, 35.29], [-4.94, 2.58, 35.29], [-5.68, 4.96, 35.29], [-6.43, 7.34, 33.19], [-7.38, 3.06, 33.19], [-9.82, 3.53, 31.09], [-9.08, 1.15, 31.09], [-5.68, 4.96, 31.09], [-4.94, 2.58, 31.09], [-6.47, 7.32, 28.97], [-7.33, 3.02, 28.92], [-9.12, 1.05, 26.62], [-9.8, 3.5, 26.3], [-3.9, 3.67, 26.03], [-5.66, 5.05, 27.03], [-6.76, 2.89, 25.12]], "largest_force_eV_per_A": 0.027}, "notes_on_the_results": {"warnings": ["SrCuAs's bare levels, and so the dipole, are those of its partly filled plane, and may be far from a real surface's. So may the line-up, where the crystals hardly bond.", "In r²SCAN's narrower gaps the two crystals' bands overlap, so charge that passes between them may make the offsets too small.", "The joined cell has rearranged, moving an atom of Cu in SrCuAs by 1.7 Å, and another search could end elsewhere."]}, "run_times": ["structure search with the learned potential PET-MAD and D3 (262 atoms): 735 s on 16 vCPUs (AMD EPYC).", "r²SCAN+rVV10 potentials and edges of a bulk crystal in our DFT code, 2 runs (6 to 7 atoms): 7 to 8 s each on 16 vCPUs (AMD EPYC).", "HSE06 band edges of a bulk crystal in our DFT code, 2 runs (6 to 7 atoms): 10 s each on 16 vCPUs (AMD EPYC).", "r²SCAN+rVV10 relaxation of a slab in our DFT code, 2 runs (108 to 262 atoms): 1,560 to 15,308 s each on 16 vCPUs (Intel Xeon).", "r²SCAN+rVV10 single point of a slab in our DFT code (262 atoms): 1,664 s on 60 vCPUs (Intel Xeon).", "r²SCAN+rVV10 relaxation of a slab in our DFT code (154 atoms): 187 s on 16 vCPUs (Intel Xeon).", "r²SCAN+rVV10 single point of a slab in our DFT code (154 atoms): 125 s on 16 vCPUs (Intel Xeon).", "r²SCAN+rVV10 single point of a slab in our DFT code (108 atoms): 994 s on 16 vCPUs (Intel Xeon)."]}